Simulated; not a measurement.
{"fragment": "Si", "formula": "Si", "covered_by": "SiCl*, about 9.6 a nm²", "face": "δ-Ni₂Si(100)", "about": "Part of a network of reactions for the thermal atomic layer deposition of Ni2Si on itself. The slab was cut from the crystal at rev-vdW-DF2's lattice (a = 5.016, b = 3.715, c = 7.040 Å), and is 6.9 Å thick, with its lowest 44% of atoms held and Ni outermost. In rev-vdW-DF2 it had the lowest surface energy, by only 1 to 3%, of 57 endings of 9 low-index faces that aren't polar, each in its smallest cell, at chemical potentials midway between those of the film's equilibria with its two neighbouring solids. In rev-vdW-DF2's tests of this slab with Cl, CO and an adatom, a finer k-mesh than the energies' moved an energy of adsorption by up to 0.007 eV (0.5%), a wider cell (where the site was the same) by 0.009 eV (0.7%), and more held layers by 0.07 eV (5.0%), where the percentages are of those energies' mean size. The film is taken to be this form of the crystal, though it may grow in another, or be amorphous.", "method": "Plane-wave PAW DFT. rev-vdW-DF2 made the structures and vibrations, from starts that learned potentials proposed, and r²SCAN+rVV10, optB88-vdW and RPBE are single points on those structures. optB88-vdW is close kin to rev-vdW-DF2, so their agreement shows little. RPBE has no dispersion, so it binds large fragments too weakly, to the slab and to each other. A star marks what is adsorbed. Energies are electronic, with no zero-point energy unless they say so. PET-MAD ran with D3 dispersion.", "no_result": "In DFT no start left it on the surface with the layer and the slab whole, and with no bond to a spectator that would count here as another species. That doesn't show that it can't bind.", "run_times": ["a search for a fragment's layers with the learned potential PET-MAD (100 atoms): 3,895 s on 16 vCPUs (AMD EPYC).", "anneals by molecular dynamics, and relaxations with a learned potential, and not DFT (92 atoms): 109 s on one shared H100.", "relaxations with a learned potential, and not DFT, 2 runs (92 to 93 atoms): 1 s each on one shared H100.", "rev-vdW-DF2 relaxation of a slab, 6 runs (92 to 93 atoms): 97 to 432 s each on 16 vCPUs (AMD EPYC, Intel Xeon).", "rev-vdW-DF2 single point on a slab, with a search for lower electronic states, 2 runs (92 atoms): 39 to 378 s each on 16 vCPUs (AMD EPYC).", "a search for a fragment's poses with the learned potential PET-MAD (73 atoms): 103 s on 16 vCPUs (AMD EPYC).", "a search for a fragment's poses among spectators with the learned potential PET-MAD (93 atoms): 613 s on 16 vCPUs (AMD EPYC).", "r²SCAN+rVV10 single point on a slab, with a search for lower electronic states (92 atoms): 159 s on 16 vCPUs (AMD EPYC).", "optB88-vdW single point on a slab, with a search for lower electronic states (92 atoms): 110 s on 16 vCPUs (AMD EPYC).", "RPBE single point on a slab, with a search for lower electronic states (92 atoms): 55 s on 16 vCPUs (AMD EPYC)."]}